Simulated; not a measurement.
{"formula": "Ag2Cr3SbS8", "space_group": "R-3m", "property": "orbital make-up of the electronic states", "method": {"name": "r²SCAN, with Löwdin's projections of the states", "program": "our DFT code", "known_error": "In our tests on 61 crystals, our DFT code and VASP agreed within 0.05 eV on a centre and 1 point on a share nine times in ten, but another choice of orbitals often changes a share by 10 to 60% of itself, and typically moves a centre by 0.1 eV, or by 0.3 for an early metal's d and 0.7 for a metal's p."}, "notes": ["Our DFT code projects the states on free atoms' orbitals, made orthogonal by Löwdin's method, and our own script averages over energy, so counts and shares are approximate.", "A shell's centre is the mean energy of the middle 80% of its filled states, over all its element's atoms, and its marks are the means around their 10% and 90% points. Its count includes its share of the bonds, so a formally empty shell has one too.", "Energies are from the valence-band top, and states are counted down to −12 eV, or −17 for Cr 3d, Sb 5s, Sb 5p and S 3p. A shell may have gaps between its marks, so its centre is a mean and needn't be a level. Weight in a distant band can pull a mark far out, and the centre too.", "The shares of the highest filled and the lowest empty state are means over any states that are degenerate with them. Those within 0.3 eV can differ, since a flatter band nearby can outweigh that state.", "The rest of the states lies in shells that aren't named, such as most elements' outer s, or in no orbital, as between the atoms. Most metals' empty p shells aren't projected on, so their neighbours' counts and shares take in part of that weight.", "These states are calculated without spin–orbit coupling, which would split Sb 5p.", "The remaining notes are on the crystal's structure and ground state.", "r²SCAN can choose the wrong magnetic order, or give one to a crystal that really has none."], "caution": "The crystal's structure or ground state is in some doubt; see the notes after the results.", "values": {"filled_shells": {"Ag 4d": {"electrons_per_atom": 9.7, "centre_eV": -3.42, "lower_mark_eV": -4.8, "upper_mark_eV": -1.4}, "Cr 3d": {"electrons_per_atom": 4.7, "centre_eV": -2.29, "lower_mark_eV": -5.4, "upper_mark_eV": -0.9}, "Sb 5s": {"electrons_per_atom": 1.5, "centre_eV": -10.4, "lower_mark_eV": -14.9, "upper_mark_eV": -5.2}, "Sb 5p": {"electrons_per_atom": 2.4, "centre_eV": null, "lower_mark_eV": null, "upper_mark_eV": -2.7}, "S 3p": {"electrons_per_atom": 4.7, "centre_eV": -3.23, "lower_mark_eV": -5.5, "upper_mark_eV": -0.8}}, "shares_within_0.3_eV_of_the_valence_band_top_percent": {"S 3p": 70, "Ag 4d": 16, "Cr 3d": 11, "the rest": 3}, "shares_within_0.3_eV_of_the_conduction_band_bottom_percent": {"S 3p": 44, "Cr 3d": 25, "Sb 5s": 16, "Ag 4d": 6, "Sb 5p": 3, "the rest": 6}, "shares_of_the_highest_filled_state_percent": {"S 3p": 80, "Ag 4d": 18, "the rest": 2}, "shares_of_the_lowest_empty_state_percent": {"S 3p": 35, "Cr 3d": 33, "Sb 5s": 14, "Ag 4d": 6, "Sb 5p": 2, "the rest": 10}}, "structure": {"cell": {"a": 7.252, "c": 18.098}, "sites": [["Ag", "6c", 0, 0, 0.3672], ["Cr", "9d", 0.5, 0, 0.5], ["Sb", "3a", 0, 0, 0], ["S", "6c", 0, 0, 0.2333], ["S", "18h", 0.1538, 0.8462, 0.0916]], "relaxed_in": "r²SCAN", "starting_structure": "a guess, made by putting other elements into another crystal's structure, and relaxing or resizing it with learned potentials"}, "ground_state": {"method": "r²SCAN", "program": "our DFT code", "energy_above_hull_meV_per_atom": 0, "magnetic_order": "antiferromagnetic"}, "notes_on_the_results": {"notes": ["Part of Sb 5p lies far down, among the s bands, which pull its lower mark down to −13.5 eV, and can pull its centre too, which comes out at −6.68 eV, so neither is given as a value.", "The remaining notes are on the crystal's structure and ground state.", "The ground state's band edges weren't searched for again with spin–orbit coupling, so its gap with that may be too wide.", "Calculated moments can open a gap as narrow as this crystal's in one that is really a metal, as r²SCAN's do in TaSe₂, though a real gap may also be wider."]}, "run_times": {"this_property": ["Our DFT code, r²SCAN single point with density of states (28 atoms, 6×6×6 k-mesh, 9×9×9 k-mesh for the density of states, spin-polarised): 87 s on 16 vCPUs (AMD EPYC)."]}}